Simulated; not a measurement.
{"series": "Ordered monolayers: R = phenyl; bare Cu₂O(111); 4.84 molecules per nm²", "what_changes": "the head", "about": "These values are gathered from the members' own records, and the series may have further members that aren't given here. A pair of members is compared in the methods that have both. The methods disagree on it if two put it in opposite orders, each by more than any stated margin, and it's otherwise too close to tell if one is within that margin. Signs are counted likewise. A percentage is null where the mean size is within the margin. Agreement between methods doesn't show that they're right.", "quantities": [{"quantity": "the energy of the equation, per molecule, in eV", "methods_and_checks": ["Plane-wave PAW DFT in VASP 6.6.1, at 0 K with no vibrations. rev-vdW-DF2 relaxed the structures, and r²SCAN+rVV10, optB88-vdW and BEEF-vdW are single points on those. These calculations missed our marks against measured monolayers, as their changes of work function are off by 69 to 87%, mostly too negative, and their energies are unchecked. A second, harder search of 55 random layers found a packing over 0.1 eV lower for 3 of them, by up to 0.3 eV (16%). It moved their changes of work function, which depend strongly on the packing, by about 0.14 eV (12%) on average, and by up to 1.6 eV."], "members": [{"member": "R–COOH → RCOO* + H*", "note": "Not every molecule has a bond to the face, going by distances. Protons moved as it relaxed. In each cell the molecules have given 2 to the face, where by the equation they give 3. The values are of the relaxed structure. One of the face's Cu has moved by 1.4 Å under the layer, and the values include that change of the face.", "rev-vdW-DF2": -1.52, "r²SCAN+rVV10": -1.71, "optB88-vdW": -1.78, "BEEF-vdW": -1.2}, {"member": "R–NH₂ → RNH₂*", "note": "Not every molecule has a bond to the face, going by distances. One of the face's Cu has moved by 1.1 Å under the layer, and the values include that change of the face.", "rev-vdW-DF2": -1.32, "r²SCAN+rVV10": -1.44, "optB88-vdW": -1.51, "BEEF-vdW": -0.96}, {"member": "R–OH → RO* + H*", "note": "Not every molecule has a bond to the face, going by distances. Protons moved as it relaxed. In each cell the molecules have given 2 to the face, where by the equation they give 3. The values are of the relaxed structure. One of the face's Cu has moved by 1.4 Å under the layer, and the values include that change of the face.", "rev-vdW-DF2": -1.17, "r²SCAN+rVV10": -1.34, "optB88-vdW": -1.37, "BEEF-vdW": -0.79}, {"member": "R–PO(OH)₂ → RPO₃H* + H*", "note": "Not every molecule has a bond to the face, going by distances. Protons moved as it relaxed. In each cell the molecules have given 2 to the face, where by the equation they give 3. The values are of the relaxed structure. One of the face's Cu has moved by 0.9 Å under the layer, and the values include that change of the face.", "rev-vdW-DF2": -2.18, "r²SCAN+rVV10": -2.43, "optB88-vdW": -2.46, "BEEF-vdW": -1.6}, {"member": "R–SH → RS* + H*", "note": "The molecules have pulled 2 Cu a cell out of the face, so they may go on to etch it.", "rev-vdW-DF2": -1.88, "r²SCAN+rVV10": -2.05, "optB88-vdW": -2.05, "BEEF-vdW": -1.48}, {"member": "R–SO₃H → RSO₃* + H*", "note": "Not every molecule has a bond to the face, going by distances. Protons moved as it relaxed. In each cell the molecules have given 2 to the face, where by the equation they give 3. The values are of the relaxed structure. One of the face's Cu has moved by 1.3 Å under the layer, and the values include that change of the face.", "rev-vdW-DF2": -1.79, "r²SCAN+rVV10": -1.98, "optB88-vdW": -2.06, "BEEF-vdW": -1.55}], "agreement": {"margin": 0.1, "all methods": {"on_each_member's_sign": {"agree": 6, "disagree": 0}, "on_each_pair's_order": {"agree": 12, "disagree": 0, "too_close_to_tell": 3}}, "r²SCAN+rVV10 against rev-vdW-DF2": {"on_each_member's_sign": {"agree": 6, "disagree": 0}, "on_each_pair's_order": {"agree": 13, "disagree": 0, "too_close_to_tell": 2}, "mean_difference": -0.182, "mean_absolute_difference_as_percent_of_the_mean_size": 11.1, "mean_absolute_difference_in_changes_between_members_as_percent_of_their_mean_size": 10.4}, "optB88-vdW against rev-vdW-DF2": {"on_each_member's_sign": {"agree": 6, "disagree": 0}, "on_each_pair's_order": {"agree": 14, "disagree": 0, "too_close_to_tell": 1}, "mean_difference": -0.228, "mean_absolute_difference_as_percent_of_the_mean_size": 13.9, "mean_absolute_difference_in_changes_between_members_as_percent_of_their_mean_size": 12.1}, "BEEF-vdW against rev-vdW-DF2": {"on_each_member's_sign": {"agree": 6, "disagree": 0}, "on_each_pair's_order": {"agree": 13, "disagree": 0, "too_close_to_tell": 2}, "mean_difference": 0.38, "mean_absolute_difference_as_percent_of_the_mean_size": 23.1, "mean_absolute_difference_in_changes_between_members_as_percent_of_their_mean_size": 28.0}}}, {"quantity": "the change of work function, in eV", "methods_and_checks": ["Plane-wave PAW DFT in VASP 6.6.1, at 0 K with no vibrations. rev-vdW-DF2 relaxed the structures, and r²SCAN+rVV10, optB88-vdW and BEEF-vdW are single points on those. These calculations missed our marks against measured monolayers, as their changes of work function are off by 69 to 87%, mostly too negative, and their energies are unchecked. A second, harder search of 55 random layers found a packing over 0.1 eV lower for 3 of them, by up to 0.3 eV (16%). It moved their changes of work function, which depend strongly on the packing, by about 0.14 eV (12%) on average, and by up to 1.6 eV."], "members": [{"member": "R–COOH → RCOO* + H*", "note": "Not every molecule has a bond to the face, going by distances. Protons moved as it relaxed. In each cell the molecules have given 2 to the face, where by the equation they give 3. The values are of the relaxed structure. One of the face's Cu has moved by 1.4 Å under the layer, and the values include that change of the face.", "rev-vdW-DF2": -1.61, "r²SCAN+rVV10": -1.64, "optB88-vdW": -1.61, "BEEF-vdW": -1.48}, {"member": "R–NH₂ → RNH₂*", "note": "Not every molecule has a bond to the face, going by distances. One of the face's Cu has moved by 1.1 Å under the layer, and the values include that change of the face.", "rev-vdW-DF2": -1.65, "r²SCAN+rVV10": -1.67, "optB88-vdW": -1.67, "BEEF-vdW": -1.6}, {"member": "R–OH → RO* + H*", "note": "Not every molecule has a bond to the face, going by distances. Protons moved as it relaxed. In each cell the molecules have given 2 to the face, where by the equation they give 3. The values are of the relaxed structure. One of the face's Cu has moved by 1.4 Å under the layer, and the values include that change of the face.", "rev-vdW-DF2": -0.27, "r²SCAN+rVV10": -0.25, "optB88-vdW": -0.27, "BEEF-vdW": -0.11}, {"member": "R–PO(OH)₂ → RPO₃H* + H*", "note": "Not every molecule has a bond to the face, going by distances. Protons moved as it relaxed. In each cell the molecules have given 2 to the face, where by the equation they give 3. The values are of the relaxed structure. One of the face's Cu has moved by 0.9 Å under the layer, and the values include that change of the face.", "rev-vdW-DF2": -1.51, "r²SCAN+rVV10": -1.52, "optB88-vdW": -1.5, "BEEF-vdW": -1.36}, {"member": "R–SH → RS* + H*", "note": "The molecules have pulled 2 Cu a cell out of the face, so they may go on to etch it.", "rev-vdW-DF2": -1.34, "r²SCAN+rVV10": -1.37, "optB88-vdW": -1.33, "BEEF-vdW": -1.22}, {"member": "R–SO₃H → RSO₃* + H*", "note": "Not every molecule has a bond to the face, going by distances. Protons moved as it relaxed. In each cell the molecules have given 2 to the face, where by the equation they give 3. The values are of the relaxed structure. One of the face's Cu has moved by 1.3 Å under the layer, and the values include that change of the face.", "rev-vdW-DF2": 0.41, "r²SCAN+rVV10": 0.44, "optB88-vdW": 0.41, "BEEF-vdW": 0.54}], "agreement": {"margin": 0.3, "all methods": {"on_each_member's_sign": {"agree": 5, "disagree": 0, "too_close_to_tell": 1}, "on_each_pair's_order": {"agree": 9, "disagree": 0, "too_close_to_tell": 6}}, "r²SCAN+rVV10 against rev-vdW-DF2": {"on_each_member's_sign": {"agree": 5, "disagree": 0, "too_close_to_tell": 1}, "on_each_pair's_order": {"agree": 9, "disagree": 0, "too_close_to_tell": 6}, "mean_difference": -0.00667, "mean_absolute_difference_as_percent_of_the_mean_size": 2.1, "mean_absolute_difference_in_changes_between_members_as_percent_of_their_mean_size": 3.2}, "optB88-vdW against rev-vdW-DF2": {"on_each_member's_sign": {"agree": 5, "disagree": 0, "too_close_to_tell": 1}, "on_each_pair's_order": {"agree": 10, "disagree": 0, "too_close_to_tell": 5}, "mean_difference": 0.0, "mean_absolute_difference_as_percent_of_the_mean_size": 0.6, "mean_absolute_difference_in_changes_between_members_as_percent_of_their_mean_size": 1.2}, "BEEF-vdW against rev-vdW-DF2": {"on_each_member's_sign": {"agree": 5, "disagree": 0, "too_close_to_tell": 1}, "on_each_pair's_order": {"agree": 10, "disagree": 0, "too_close_to_tell": 5}, "mean_difference": 0.123, "mean_absolute_difference_as_percent_of_the_mean_size": 10.9, "mean_absolute_difference_in_changes_between_members_as_percent_of_their_mean_size": 4.4}}}]}